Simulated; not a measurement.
{"formula": "Ba2NAt", "space_group": "R-3m", "property": "band gap", "method": {"name": "HSE06, without phonons or spin–orbit coupling, but for the values that name the coupling", "program": "dft", "known_error": "In our tests on 150 semiconductors to which it gave 1 to 4 eV, HSE06 missed the measured gap by 0.3 eV on average, and was up to about 1 eV too narrow in ionic ones."}, "notes": ["The change that spin–orbit coupling makes to the gap is from HSE06 made self-consistent with it.", "Coordinates of k are in the reciprocal axes of the conventional cell.", "The remaining notes are on the crystal's structure and ground state.", "Nearly all the compounds of At from which the hull is built are copies of like elements' compounds, so a missing competing phase is likelier than usual.", "Spin–orbit coupling, left out unless a result names it, is strong in At. In our r²SCAN tests it raised four astatides' formation energies by 0.2 eV per At atom, lowered KAtF₄'s by as much, and narrowed the astatides' gaps by up to 0.9 eV."], "structure": {"cell": {"a": 4.206, "c": 25.312}, "sites": [["Ba", "6c", 0, 0, 0.2767], ["N", "3a", 0, 0, 0], ["At", "3b", 0, 0, 0.5]], "relaxed_in": "r²SCAN+rVV10", "starting_structure": "a guess, made by putting other elements into another crystal's structure, with its cell estimated from like compounds, by learned potentials and a fit to DFT's volumes"}, "values": {"band_gap_eV": 1.96, "gap_type": "direct", "valence_top_at": "zone-boundary point k = (0, 0.5, 1)", "conduction_bottom_at": "zone-boundary point k = (0, 0.5, 1)", "least_direct_gap_eV": 1.96, "band_gap_with_spin_orbit_eV": 1.95, "least_direct_gap_with_spin_orbit_eV": 1.95}, "ground_state": {"method": "r²SCAN+rVV10", "program": "dft", "energy_above_hull_meV_per_atom": 0, "band_gap_eV": 1.32, "band_gap_with_spin_orbit_eV": 1.31, "magnetic_order": "none"}, "run_times": {"this_property": ["HSE06 single point with band energies (4 atoms, 196 k-points, bands at 2 k-points): 24 s on 16 vCPUs (AMD EPYC).", "HSE06 single point (4 atoms, 32 k-points): 7 s on 16 vCPUs (AMD EPYC).", "HSE06+SOC single point (4 atoms, 32 k-points): 27 s on 16 vCPUs (AMD EPYC).", "Together these used 15 vCPU-minutes."]}}